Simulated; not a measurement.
{"series": "Adsorption of compounds of W on fluorinated monoclinic HfO₂(-111), with 18.3 F per nm²", "what_changes": "the ligands", "about": "These values are gathered from the members' own records, and the series may have further members that aren't given here. A pair of members is compared in the methods that have both. The methods disagree on it if two put it in opposite orders, each by more than any stated margin, and it's otherwise too close to tell if one is within that margin. Signs are counted likewise. A percentage is null where the mean size is within the margin. Agreement between methods doesn't show that they're right.", "quantities": [{"quantity": "adsorption energy, in eV", "methods_and_checks": ["Plane-wave PAW DFT, with one adsorbate in a periodic slab's cell. A learned potential proposed the poses, r²SCAN+rVV10 relaxed the best, and the other functionals took its lowest structure, which they relaxed again on metals and left as it was elsewhere, so another form may be lower in them. Each value is for the lowest structure found in which the adsorbate stays whole, counted from the clean slab and the free adsorbate, and is negative for binding. A member that reacted in every start, or in effect in its lowest structure, is missing. Reactions weren't searched for and no barrier was calculated, so a member with no remark on a lower product may be only metastable too. Members can also differ in their cell, as each one's coverage shows, and unlike surfaces in their slab's thickness and in how fully they're ended."], "members": [{"member": "WCl5", "note": "0.8 per nm²; Cl bonded to the surface's Hf at 2.49 Å, with 2 Hf–O and 3 Hf–F bonds of the slab opened; counted from a metastable form of the clean slab; its class is unchecked against measurements", "r²SCAN+rVV10": -1.22, "rev-vdW-DF2": -1.02, "RPBE-D3": -1.07, "HSE06-D3": -1.42, "ωB97M-V": -1.37}, {"member": "WF6", "note": "0.8 per nm²; F bonded to the surface's Hf at 2.40 Å, with 1 Hf–F bond of the slab opened; counted from a metastable form of the clean slab; its class is unchecked against measurements", "r²SCAN+rVV10": -0.52, "rev-vdW-DF2": -0.27, "RPBE-D3": -0.19, "HSE06-D3": -0.55, "ωB97M-V": -0.49}, {"member": "WCl6", "note": "0.8 per nm²; no bond to the surface; counted from a metastable form of the clean slab; its class is unchecked against measurements", "r²SCAN+rVV10": -0.53, "rev-vdW-DF2": -0.39, "RPBE-D3": -0.44, "HSE06-D3": -0.72, "ωB97M-V": -0.58}, {"member": "W(CO)6", "note": "0.8 per nm²; O bonded to the surface's Hf at 2.43 Å, with 1 Hf–F bond of the slab opened; counted from a metastable form of the clean slab; its class is unchecked against measurements", "r²SCAN+rVV10": -0.72, "rev-vdW-DF2": -0.45, "RPBE-D3": -0.34, "HSE06-D3": -0.83, "ωB97M-V": -0.74}, {"member": "W(NtBu)2(NMe2)2", "note": "0.6 per nm²; N bonded to the surface's Hf at 2.13 Å, with 2 Hf–O and 5 Hf–F bonds of the slab opened; counted from a metastable form of the clean slab; its class is unchecked against measurements", "r²SCAN+rVV10": -1.28, "rev-vdW-DF2": -1.24, "RPBE-D3": -1.8, "HSE06-D3": -1.6, "ωB97M-V": -1.18}], "agreement": {"margin": 0.05, "all methods": {"on_each_member's_sign": {"agree": 5, "disagree": 0}, "on_each_pair's_order": {"agree": 7, "disagree": 2, "too_close_to_tell": 1}}, "rev-vdW-DF2 against r²SCAN+rVV10": {"on_each_member's_sign": {"agree": 5, "disagree": 0}, "on_each_pair's_order": {"agree": 9, "disagree": 0, "too_close_to_tell": 1}, "mean_difference": 0.18, "mean_absolute_difference_as_percent_of_the_mean_size": 21.1, "mean_absolute_difference_in_changes_between_members_as_percent_of_their_mean_size": 25.8}, "RPBE-D3 against r²SCAN+rVV10": {"on_each_member's_sign": {"agree": 5, "disagree": 0}, "on_each_pair's_order": {"agree": 8, "disagree": 1, "too_close_to_tell": 1}, "mean_difference": 0.086, "mean_absolute_difference_as_percent_of_the_mean_size": 34.4, "mean_absolute_difference_in_changes_between_members_as_percent_of_their_mean_size": 92.3}, "HSE06-D3 against r²SCAN+rVV10": {"on_each_member's_sign": {"agree": 5, "disagree": 0}, "on_each_pair's_order": {"agree": 9, "disagree": 0, "too_close_to_tell": 1}, "mean_difference": -0.17, "mean_absolute_difference_as_percent_of_the_mean_size": 19.9, "mean_absolute_difference_in_changes_between_members_as_percent_of_their_mean_size": 30.3}, "ωB97M-V against r²SCAN+rVV10": {"on_each_member's_sign": {"agree": 5, "disagree": 0}, "on_each_pair's_order": {"agree": 8, "disagree": 1, "too_close_to_tell": 1}, "mean_difference": -0.018, "mean_absolute_difference_as_percent_of_the_mean_size": 8.2, "mean_absolute_difference_in_changes_between_members_as_percent_of_their_mean_size": 26.2}}}]}